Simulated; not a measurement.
{"formula": "Zr5Si3P", "space_group": "P6_3/mcm", "property": "Bader charges", "method": {"name": "r²SCAN, with Bader's analysis of the density", "program": "our DFT code", "known_error": "In our tests on over 100 crystals, our DFT code's and VASP's mean charges of an element differed by 0.01 e in the median, and by about 0.3 e at most, in perchlorates, where our DFT code's match a calculation with all the electrons."}, "notes": ["Sites are numbered by element in the order of the structure's list, and are given only where an element's atoms differ by 0.05 e or more.", "A Bader charge is not an oxidation state: in a salt it's usually smaller, and in an alloy it also counts how the atoms share the space.", "Our own script averages the atoms' charges, and gives any maximum of the density on a bond between two like atoms of a non-metal or metalloid to those atoms.", "Electrons between the atoms, as in an electride, count as an atom's unless the density has a maximum there."], "structure": {"cell": {"a": 8.152, "c": 5.722}, "sites": [["Zr", "4d", "1/3", "2/3", 0], ["Zr", "6g", 0.2623, 0, 0.25], ["Si", "6g", 0.6017, 0, 0.25], ["P", "2b", 0, 0, 0]], "relaxed_in": "r²SCAN", "starting_structure": "a guess, made by putting other elements into another crystal's structure, and relaxing or resizing it with learned potentials"}, "values": {"mean_charges_e": {"Zr": 1.34, "Si": -1.73, "P": -1.48}, "charges_of_unlike_sites_e": {"Zr1": 1.14, "Zr2": 1.47}, "mean_basin_volumes_Å3": {"Zr": 14.9, "Si": 23.8, "P": 18.9}}, "ground_state": {"method": "r²SCAN", "program": "our DFT code", "energy_above_hull_meV_per_atom": 56, "magnetic_order": "none"}, "run_times": {"this_property": ["Our DFT code, r²SCAN single point with Bader charges (18 atoms, 324 k-points): 37 s on 4 vCPUs (AMD EPYC)."]}}